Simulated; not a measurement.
{"series": "Adsorption of the hydrides of C, N, O and F on hydroxylated bixbyite In₂O₃(111), with 3.4 bridging OH per nm²", "what_changes": "the element", "about": "These values are gathered from the members' own records, and the series may have further members that aren't given here. A pair of members is compared in the methods that have both. The methods disagree on it if two put it in opposite orders, each by more than any stated margin, and it's otherwise too close to tell if one is within that margin. Signs are counted likewise. A percentage is null where the mean size is within the margin. Agreement between methods doesn't show that they're right.", "quantities": [{"quantity": "adsorption energy, in eV", "methods_and_checks": ["Plane-wave PAW DFT, with one adsorbate in a periodic slab's cell. A learned potential proposed the poses, r²SCAN+rVV10 relaxed the best, and the other functionals took its lowest structure, which they relaxed again on metals and left as it was elsewhere, so another form may be lower in them. Each value is for the lowest structure found in which the adsorbate stays whole, counted from the clean slab and the free adsorbate, and is negative for binding. A member that reacted in every start, or in effect in its lowest structure, is missing. Reactions weren't searched for and no barrier was calculated, so a member with no remark on a lower product may be only metastable too. Members can also differ in their cell, as each one's coverage shows, and unlike surfaces in their slab's thickness and in how fully they're ended."], "members": [{"member": "CH4", "note": "0.6 per nm²; no bond to the surface; its class is unchecked against measurements", "r²SCAN+rVV10": -0.29, "rev-vdW-DF2": -0.21, "RPBE-D3": -0.26, "HSE06-D3": -0.29, "ωB97M-V": -0.3}, {"member": "NH3", "note": "0.6 per nm²; N bonded to the surface's In at 2.29 Å, hydrogen-bonded; its class is unchecked against measurements", "r²SCAN+rVV10": -1.12, "rev-vdW-DF2": -0.99, "RPBE-D3": -0.89, "HSE06-D3": -1.1, "ωB97M-V": -1.08}, {"member": "H2O", "note": "0.6 per nm²; O bonded to the surface's In at 2.26 Å, hydrogen-bonded; its class is unchecked against measurements", "r²SCAN+rVV10": -1.15, "rev-vdW-DF2": -0.98, "RPBE-D3": -0.84, "HSE06-D3": -1.07, "ωB97M-V": -1.07}, {"member": "HF", "note": "0.6 per nm²; hydrogen-bonded; the search also met a lower product of a reaction, at -1.57 eV in r²SCAN+rVV10; its class is unchecked against measurements", "r²SCAN+rVV10": -1.03, "rev-vdW-DF2": -0.93, "RPBE-D3": -0.85, "HSE06-D3": -0.96, "ωB97M-V": -0.92}], "agreement": {"margin": 0.05, "all methods": {"on_each_member's_sign": {"agree": 4, "disagree": 0}, "on_each_pair's_order": {"agree": 3, "disagree": 0, "too_close_to_tell": 3}}, "rev-vdW-DF2 against r²SCAN+rVV10": {"on_each_member's_sign": {"agree": 4, "disagree": 0}, "on_each_pair's_order": {"agree": 4, "disagree": 0, "too_close_to_tell": 2}, "mean_difference": 0.12, "mean_absolute_difference_as_percent_of_the_mean_size": 13.4, "mean_absolute_difference_in_changes_between_members_as_percent_of_their_mean_size": 11.2}, "RPBE-D3 against r²SCAN+rVV10": {"on_each_member's_sign": {"agree": 4, "disagree": 0}, "on_each_pair's_order": {"agree": 3, "disagree": 0, "too_close_to_tell": 3}, "mean_difference": 0.188, "mean_absolute_difference_as_percent_of_the_mean_size": 20.9, "mean_absolute_difference_in_changes_between_members_as_percent_of_their_mean_size": 33.3}, "HSE06-D3 against r²SCAN+rVV10": {"on_each_member's_sign": {"agree": 4, "disagree": 0}, "on_each_pair's_order": {"agree": 5, "disagree": 0, "too_close_to_tell": 1}, "mean_difference": 0.0425, "mean_absolute_difference_as_percent_of_the_mean_size": 4.7, "mean_absolute_difference_in_changes_between_members_as_percent_of_their_mean_size": 10.9}, "ωB97M-V against r²SCAN+rVV10": {"on_each_member's_sign": {"agree": 4, "disagree": 0}, "on_each_pair's_order": {"agree": 5, "disagree": 0, "too_close_to_tell": 1}, "mean_difference": 0.055, "mean_absolute_difference_as_percent_of_the_mean_size": 6.7, "mean_absolute_difference_in_changes_between_members_as_percent_of_their_mean_size": 15.0}}}]}